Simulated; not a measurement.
{"series": "Pairs of Al on a site of Si with a defect on a site of O in zircon-type HfSiO4, at the charge +1", "what_changes": "the partner", "about": "These values are gathered from the members' own records, and the series may have further members that aren't given here. A pair of members is compared in the methods that have both. The methods disagree on it if two put it in opposite orders, each by more than any stated margin, and it's otherwise too close to tell if one is within that margin. Signs are counted likewise. A percentage is null where the mean size is within the margin. Agreement between methods doesn't show that they're right.", "quantities": [{"quantity": "the relaxation volume with the Fermi level tied to the conduction band's edge, in Å³", "methods_and_checks": ["Plane-wave PAW DFT, from supercells' stresses, with each method on its own lattice. Against measurements, and as a share of their mean size, HSE06 missed the volumes of 12 dopants in Si, Ge, GaAs and diamond by 20% on average, the pressure shifts of 16 levels in Si, Ge, GaAs and InP by 19%, and the traceless dipoles of 6 defects in Si and diamond by 26%, with every clear sign right. Most of those levels' shifts are largely the band's own. No other host was checked, and so no oxide or nitride."], "members": [{"member": "F on a site of O", "HSE06": 9.0, "DD-r²SCAN": 8.9, "HSEsol": 8.4}, {"member": "a vacancy of O", "HSE06": 7.3, "DD-r²SCAN": 7.1, "r²SCAN": 7.1}], "agreement": {"margin": 0.7, "all methods": {"on_each_member's_sign": {"agree": 2, "disagree": 0}, "on_each_pair's_order": {"agree": 1, "disagree": 0}}, "DD-r²SCAN against HSE06": {"on_each_member's_sign": {"agree": 2, "disagree": 0}, "on_each_pair's_order": {"agree": 1, "disagree": 0}, "mean_difference": -0.15, "mean_absolute_difference_as_percent_of_the_mean_size": 1.8, "mean_absolute_difference_in_changes_between_members_as_percent_of_their_mean_size": 5.9}}}]}